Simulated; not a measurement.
{"formula": "Ti5ZnSb3", "space_group": "P6_3/mcm", "property": "Bader charges", "method": {"name": "r²SCAN, with Bader's analysis of the density", "program": "our DFT code", "known_error": "In our tests on over 100 crystals, our DFT code's and VASP's mean charges of an element differed by 0.01 e in the median, and by about 0.3 e at most, in perchlorates, where our DFT code's match a calculation with all the electrons."}, "notes": ["Sites are numbered by element in the order of the structure's list, and are given only where an element's atoms differ by 0.05 e or more.", "A Bader charge is not an oxidation state: in a salt it's usually smaller, and in an alloy it also counts how the atoms share the space.", "Our own script averages the atoms' charges, and gives any maximum of the density on a bond between two like atoms of a non-metal or metalloid to those atoms.", "Electrons between the atoms, as in an electride, count as an atom's unless the density has a maximum there.", "The values leave out spin–orbit coupling."], "structure": {"cell": {"a": 8.168, "c": 5.508}, "sites": [["Ti", "4d", "1/3", "2/3", 0], ["Ti", "6g", 0.2705, 0, 0.25], ["Zn", "2b", 0, 0, 0], ["Sb", "6g", 0.6162, 0, 0.25]], "relaxed_in": "r²SCAN", "starting_structure": "a guess, made by putting other elements into another crystal's structure, and relaxing or resizing it with learned potentials"}, "values": {"mean_charges_e": {"Ti": 1.09, "Zn": -0.9, "Sb": -1.51}, "charges_of_unlike_sites_e": {"Ti1": 0.95, "Ti2": 1.17}, "mean_basin_volumes_Å3": {"Ti": 11.9, "Zn": 17.4, "Sb": 27.5}}, "ground_state": {"method": "r²SCAN", "program": "our DFT code", "energy_above_hull_meV_per_atom": 0, "magnetic_order": "none"}, "run_times": {"this_property": ["Our DFT code, r²SCAN single point with Bader charges (18 atoms, 324 k-points): 68 s on 4 vCPUs (Intel Xeon)."]}}